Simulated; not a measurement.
{"material": "P6₃/mmc MnSb(10-11) on P-3m1 CaZn₂P₂(0001)", "family": "metals on semiconductors and insulators", "design": {"substrate": "CaZn2P2", "film": "MnSb", "fit": 1}, "method": "One abrupt interface between two stoichiometric slabs in vacuum, at 0 K, with the film strained to the substrate. Indices are on the axes of each space group's standard setting. Each crystal was relaxed beforehand in r²SCAN+rVV10 in VASP. The learned potential PET-MAD ranked its faces and endings, and with D3 chose the arrangement, and but for magnetic metals and some other magnets set the film's thinning and inner displacements and each slab's far face, which DFT holds as they are. r²SCAN+rVV10 in our DFT code (PAW, 480 eV, dipole correction) relaxed up to 6 Å on each side of the interface, and the same atoms of each slab alone, for up to three pairs of endings. The values are those of the pair with the highest work of separation less the cost of its two cuts, which is the potential's less what the bare slabs gain in DFT. Band edges are those of the unstrained bulk crystals in HSE06, plus any spin–orbit shift from r²SCAN in VASP, lined up by the atoms' potentials in each slab's middle, and followed to the interface along any field there.", "check_against_measurements": {"summary": "The barriers were compared with published measurements on 249 pairs, whatever face was measured and with a pair's two barriers related by its measured gap, and were 0.45 eV off for electrons and 0.53 for holes (root mean square), with the largest misses on wide gaps. Their differences between two substrates under one metal beat predicting none, though for electrons only narrowly without the gaps of over 5 eV, but those between two metals on one substrate didn't: they were 0.44 eV off against 0.38, though 70% of those measured at 0.2 eV or more had the right sign. The works were compared with those of 62 pairs, mostly from liquid drops on ceramics or glass and then raised by 28% (the median by which the solid metals' calculated surface energies exceed their liquids' measured surface tensions), and were 0.76 J/m² too high on average, most of all on nitrides, SiC and diamond, and their differences were worse than predicting none (1.04 against 0.54 J/m²). The dipole is unchecked. Where two metals' barriers were calculated to differ by 0.65 eV or more, the measured difference was typically a third of that, so a ranking of metals is the calculation's, and may not hold in real contacts. The 25 electron barriers that were calculated at 0.6 eV or less, with 1.5 eV or more for holes, were 0.5 eV too low on average. About a fifth of the library was added after this comparison: most of its magnets, ordered alloys and semimetals, every crystal of over 24 atoms, and those with Pr, Nd or a noble gas. Eleven electron barriers with those metals, seven of them Cr's, were then 0.77 eV off, or 0.43 without Cr on BN, which was 2.2 eV too low. Three more were stopped unfinished.", "properties": {"electron barrier": {"bar": "missed, with an error in a change of substrate of 0.63 eV, against a bar of 0.40 and 1.31 for predicting no change", "least_change_taken_as_resolved": "0.65 eV"}, "hole barrier": {"bar": "missed, with an error in a change of substrate of 0.80 eV, against a bar of 0.40 and 1.71 for predicting no change", "least_change_taken_as_resolved": "0.8 eV"}}, "failed": {"a barrier's change between two metals on one substrate": "an error of 0.44 eV, against a bar of 0.40 and 0.38 for predicting no change", "work of separation": "an error in a change of 1.04 J/m², against a bar of 0.45 and 0.54 for predicting no change"}}, "known_limit": "Against measurements of liquid metals on crystals with a gap, this method's works of separation did worse than predicting no change. They are those of ideal, clean faces, and can be many times the measured ones, above all on diamond, SiC and nitrides.", "warnings": ["r²SCAN often makes a magnetic metal's moments too large, as it may MnSb's.", "Nothing tests how far the two crystals would react in time, or whether this interface could be grown. Other faces, endings or oxygen contents can give very different values."], "substrate": {"formula": "CaZn2P2", "space_group": "P-3m1", "lattice_lengths_A": [4.004, 4.004, 6.79], "face": "(0001)", "cells_in_the_ending": 1, "outer_planes_before_relaxing": "Zn, P at 0.7 Å, Ca at 2.5 Å", "on_the_relaxed_bare_face": "each element's outermost atom lies at a depth of 0.0 Å for Zn, 0.4 Å for P and 2.3 Å for Ca", "hse06_gap_eV": 1.5, "r2scan_rvv10_gap_without_spin_orbit_coupling_eV": 1.08, "spin_orbit_coupling_included": true, "bare_ionisation_energy_eV": 4.84, "bare_electron_affinity_eV": 3.34}, "film": {"formula": "MnSb", "space_group": "P6_3/mmc", "lattice_lengths_A": [4.125, 4.125, 5.763], "face": "(10-11)", "cells_in_the_ending": 1, "outer_planes_before_relaxing": "Mn, MnSb at 1.4 Å, Sb at 1.8 Å", "on_the_relaxed_bare_face": "each element's outermost atom lies at a depth of 0.0 Å for Mn and 0.9 Å for Sb", "note": "The lattice lengths are the unstrained crystal's, and the bare levels the strained film's.", "bare_work_function_eV": 3.51}, "fit": "2 cells of MnSb(10-11) on 4 of CaZn₂P₂(0001), with [1-210] along [11-20], in 55.5 Å² and 112 atoms; the film is strained by +2.3% and −2.9% in the plane and +0.4% along its normal", "values": {"electron_barrier_eV": 0.8, "hole_barrier_eV": 0.7, "work_of_separation_J_per_m2": 1.27, "shortest_distance_across_A": 2.37, "interface_dipole_eV": -0.63}, "standard_errors": {}, "definitions": {"electron_barrier_eV": "The substrate's conduction edge less the Fermi level.", "hole_barrier_eV": "The Fermi level less the substrate's valence edge.", "work_of_separation_J_per_m2": "The energy to part the interface into two relaxed slabs, with the film still strained.", "shortest_distance_across_A": "The shortest distance between an atom of the substrate and one of the film.", "interface_dipole_eV": "How far joining raises the film's levels against the substrate's, from where a common vacuum level puts them."}, "search": ["the learned potential PET-MAD, with D3's dispersion, relaxed 32 placings of 2 pairs of endings, and has a work of separation of 2.41 J/m² for this one", "CaZn₂P₂ ends, before relaxing and in one cell of its face, in Zn, P at 0.7 Å, Ca at 2.5 Å", "MnSb ends, before relaxing and in one cell of its face, in Mn, MnSb at 1.4 Å, Sb at 1.8 Å", "the potential has no spin, and was given V in place of Mn", "in the search, magnetic MnSb kept its bulk's structure throughout"], "other_endings": ["in the same DFT with MnSb ending in MnSb, Sb at 0.5 Å, Mn at 1.8 Å, which ranks 0.54 J/m² behind: electron barrier 1.12 eV, hole barrier 0.37 eV, dipole +0.22 eV and work of separation 0.80 J/m², with a bare work function of 4.69 eV for MnSb and Sb–Zn nearest across (its joined cell's furthest atom, of Mn, moved 0.35 Å)"], "bonding": "shortest distance across 2.37 Å (Mn–P, the film's atom first); contacts within 1.17 times their covalent radii and 0.7 Å of both atoms' shortest: Mn–P 5.4 per nm² at 2.37–2.85 Å, Mn–Zn 9.0 per nm² at 2.54–2.87 Å, Sb–Zn 1.8 per nm² at 2.71 Å", "magnetism": ["bulk MnSb is ferromagnetic, with 3.8 µB on Mn and 3.7 µB for each formula unit, which came lowest from 6 collinear starts in VASP's r²SCAN before it was relaxed, by 80 meV for each magnetic atom; longer and non-collinear orders weren't tried, and the real crystal's may differ", "in our DFT code's spheres, which differ from VASP's, its magnetic atoms nearest the interface have 3.6 to 4.0 µB on Mn, against 4.2 µB on Mn at the bare face; inside the slab they have 3.8 µB on Mn", "with spins started as in the bulk, the joined cell has 59.2 µB, and its parts 60.5"], "moments_of_the_structures_atoms_bohr_magnetons": [-0.0, 0.0, -0.0, 0.0, 0.0, 0.0, 0.0, 0.0, 0.0, 0.0, 0.0, 0.0, 0.0, 0.0, 0.0, 0.0, 0.0, 0.01, 0.03, 0.0, 0.0, 0.0, -0.0, 0.0, 0.0, 0.0, 0.0, 0.0, 0.0, 0.0, 0.0, 0.0, 0.0, 0.0, 0.0, 0.0, 0.0, -0.0, -0.01, -0.03, -0.0, 0.0, -0.0, 0.0, 0.0, 0.0, 0.0, 0.0, 0.0, 0.0, 0.0, 0.0, 0.0, 0.0, 0.0, 0.0, 0.0, 0.01, 0.01, 0.01, 0.0, 0.0, -0.0, 0.0, 0.0, 0.0, 0.0, 0.0, 0.0, 0.0, 0.0, 0.0, 0.0, 0.0, 0.0, 0.0, 0.0, 0.01, 0.05, 0.0, -0.21, 3.98, -0.23, 3.79, -0.19, 3.77, -0.17, 3.8, -0.17, 3.84, -0.16, 3.88, -0.15, 3.95, -0.12, 3.61, -0.21, 3.98, -0.25, 3.79, -0.18, 3.76, -0.17, 3.8, -0.17, 3.82, -0.17, 3.81, -0.13, 3.9, -0.12, 4.0], "structure": {"cell_A": [[4.004, 0.0, 0.0], [0.0, 13.869, 0.0], [0.0, 0.0, 50.4]], "symbols": "Zn P Ca P Zn Zn P Ca P Zn Zn P Ca P Zn Zn P Ca P Zn Zn P Ca P Zn Zn P Ca P Zn Zn P Ca P Zn Zn P Ca P Zn Zn P Ca P Zn Zn P Ca P Zn Zn P Ca P Zn Zn P Ca P Zn Zn P Ca P Zn Zn P Ca P Zn Zn P Ca P Zn Zn P Ca P Zn Sb Mn Sb Mn Sb Mn Sb Mn Sb Mn Sb Mn Sb Mn Sb Mn Sb Mn Sb Mn Sb Mn Sb Mn Sb Mn Sb Mn Sb Mn Sb Mn", "substrate_atoms": 80, "positions_from_the_learned_potential_A": [[2.0, 1.16, 6.55], [4.0, 2.31, 6.91], [4.0, 13.87, 8.82], [2.0, 1.16, 10.59], [0.0, 2.31, 11.29], [2.0, 1.16, 13.1], [0.0, 2.31, 13.8], [0.0, 0.0, 15.59], [2.0, 1.16, 17.38], [0.0, 2.31, 18.08], [2.0, 1.16, 19.89], [0.0, 2.31, 20.59], [0.0, 0.0, 22.38], [2.0, 1.16, 24.17], [0.0, 2.31, 24.87], [2.0, 1.16, 26.68], [4.0, 2.27, 27.37], [4.0, 13.85, 29.34], [2.0, 1.07, 31.32], [4.0, 2.67, 31.55], [4.0, 4.62, 6.55], [2.0, 5.78, 6.91], [2.0, 3.47, 8.82], [4.0, 4.62, 10.59], [2.0, 5.78, 11.29], [4.0, 4.62, 13.1], [2.0, 5.78, 13.8], [2.0, 3.47, 15.59], [4.0, 4.62, 17.38], [2.0, 5.78, 18.08], [4.0, 4.62, 19.89], [2.0, 5.78, 20.59], [2.0, 3.47, 22.38], [4.0, 4.62, 24.17], [2.0, 5.78, 24.87], [4.0, 4.62, 26.68], [2.0, 5.78, 27.32], [2.0, 3.44, 29.04], [4.0, 4.66, 30.58], [2.0, 5.3, 31.74], [2.0, 8.09, 6.55], [4.0, 9.25, 6.91], [4.0, 6.93, 8.82], [2.0, 8.09, 10.59], [0.0, 9.25, 11.29], [2.0, 8.09, 13.1], [0.0, 9.25, 13.8], [0.0, 6.93, 15.59], [2.0, 8.09, 17.38], [0.0, 9.25, 18.08], [2.0, 8.09, 19.89], [0.0, 9.25, 20.59], [0.0, 6.93, 22.38], [2.0, 8.09, 24.17], [0.0, 9.25, 24.87], [2.0, 8.09, 26.68], [4.0, 9.27, 27.39], [0.0, 6.92, 29.04], [2.0, 8.08, 30.75], [0.0, 9.13, 31.72], [4.0, 11.56, 6.55], [2.0, 12.71, 6.91], [2.0, 10.4, 8.82], [4.0, 11.56, 10.59], [2.0, 12.71, 11.29], [4.0, 11.56, 13.1], [2.0, 12.71, 13.8], [2.0, 10.4, 15.59], [4.0, 11.56, 17.38], [2.0, 12.71, 18.08], [4.0, 11.56, 19.89], [2.0, 12.71, 20.59], [2.0, 10.4, 22.38], [4.0, 11.56, 24.17], [2.0, 12.71, 24.87], [4.0, 11.56, 26.68], [2.0, 12.73, 27.44], [2.0, 10.48, 29.25], [0.0, 11.54, 31.33], [2.0, 12.52, 32.16], [0.0, 5.83, 43.85], [2.0, 3.93, 43.59], [0.0, 2.04, 43.34], [2.0, 6.44, 42.07], [2.0, 3.9, 40.8], [0.0, 2.01, 40.54], [0.0, 7.05, 40.29], [0.0, 4.51, 39.02], [0.0, 1.98, 37.75], [0.0, 7.02, 37.5], [2.0, 5.12, 37.24], [2.0, 2.59, 35.97], [0.0, 6.99, 34.7], [2.0, 5.09, 34.45], [0.0, 3.2, 34.2], [2.0, 7.6, 32.93], [2.0, 12.76, 43.85], [0.0, 10.87, 43.59], [2.0, 8.97, 43.34], [0.0, 13.37, 42.07], [0.0, 10.84, 40.8], [2.0, 8.94, 40.54], [2.0, 0.11, 40.29], [2.0, 11.45, 39.02], [2.0, 8.91, 37.75], [2.0, 0.08, 37.5], [0.0, 12.06, 37.24], [0.0, 9.52, 35.97], [2.0, 0.05, 34.7], [0.0, 12.03, 34.45], [2.0, 10.13, 34.2], [0.0, 0.66, 32.93]], "relaxed_positions_A": [[2.0, 1.16, 6.55], [4.0, 2.31, 6.91], [4.0, 13.87, 8.82], [2.0, 1.16, 10.59], [0.0, 2.31, 11.29], [2.0, 1.16, 13.1], [0.0, 2.31, 13.8], [0.0, 0.0, 15.59], [2.0, 1.16, 17.38], [0.0, 2.31, 18.08], [2.0, 1.16, 19.89], [0.0, 2.31, 20.59], [0.0, 0.0, 22.38], [2.0, 1.16, 24.17], [0.0, 2.31, 24.87], [2.0, 1.16, 26.68], [4.0, 2.3, 27.37], [4.0, 13.89, 29.2], [2.0, 1.15, 31.12], [4.0, 2.55, 31.63], [4.0, 4.62, 6.55], [2.0, 5.78, 6.91], [2.0, 3.47, 8.82], [4.0, 4.62, 10.59], [2.0, 5.78, 11.29], [4.0, 4.62, 13.1], [2.0, 5.78, 13.8], [2.0, 3.47, 15.59], [4.0, 4.62, 17.38], [2.0, 5.78, 18.08], [4.0, 4.62, 19.89], [2.0, 5.78, 20.59], [2.0, 3.47, 22.38], [4.0, 4.62, 24.17], [2.0, 5.78, 24.87], [4.0, 4.62, 26.68], [2.0, 5.78, 27.35], [2.0, 3.48, 29.15], [4.0, 4.68, 30.8], [2.0, 5.54, 31.77], [2.0, 8.09, 6.55], [4.0, 9.25, 6.91], [4.0, 6.93, 8.82], [2.0, 8.09, 10.59], [0.0, 9.25, 11.29], [2.0, 8.09, 13.1], [0.0, 9.25, 13.8], [0.0, 6.93, 15.59], [2.0, 8.09, 17.38], [0.0, 9.25, 18.08], [2.0, 8.09, 19.89], [0.0, 9.25, 20.59], [0.0, 6.93, 22.38], [2.0, 8.09, 24.17], [0.0, 9.25, 24.87], [2.0, 8.09, 26.68], [4.0, 9.26, 27.4], [-0.0, 6.91, 29.12], [2.0, 8.06, 30.95], [-0.0, 9.23, 31.63], [4.0, 11.56, 6.55], [2.0, 12.71, 6.91], [2.0, 10.4, 8.82], [4.0, 11.56, 10.59], [2.0, 12.71, 11.29], [4.0, 11.56, 13.1], [2.0, 12.71, 13.8], [2.0, 10.4, 15.59], [4.0, 11.56, 17.38], [2.0, 12.71, 18.08], [4.0, 11.56, 19.89], [2.0, 12.71, 20.59], [2.0, 10.4, 22.38], [4.0, 11.56, 24.17], [2.0, 12.71, 24.87], [4.0, 11.56, 26.68], [2.0, 12.71, 27.4], [2.0, 10.43, 29.19], [0.0, 11.58, 31.2], [2.0, 12.69, 31.69], [0.0, 5.57, 43.99], [2.0, 3.68, 43.74], [0.0, 1.79, 43.48], [2.0, 6.19, 42.21], [2.0, 3.65, 40.94], [0.0, 1.76, 40.69], [0.0, 6.8, 40.44], [0.0, 4.26, 39.17], [0.0, 1.73, 37.92], [0.0, 6.76, 37.63], [2.0, 4.85, 37.37], [2.0, 2.34, 36.08], [0.0, 6.8, 34.89], [2.0, 4.93, 34.52], [0.0, 3.01, 34.3], [2.0, 7.6, 33.28], [2.0, 12.51, 43.99], [0.0, 10.61, 43.74], [2.0, 8.72, 43.48], [0.0, 13.12, 42.21], [0.0, 10.58, 40.94], [2.0, 8.69, 40.69], [2.0, -0.14, 40.44], [2.0, 11.2, 39.17], [2.0, 8.67, 37.95], [2.0, -0.18, 37.62], [0.0, 11.82, 37.39], [0.0, 9.33, 36.19], [2.0, -0.21, 34.83], [0.0, 11.79, 34.53], [2.0, 9.98, 34.42], [0.0, 0.41, 32.99]], "largest_force_eV_per_A": 0.058}, "run_times": ["structure search with the learned potential PET-MAD and D3 (112 atoms): 188 s on 16 vCPUs (AMD EPYC).", "r²SCAN+rVV10 potentials and edges of a bulk crystal in our DFT code (5 atoms): 6 s on 16 vCPUs (AMD EPYC).", "HSE06 band edges of a bulk crystal in our DFT code (5 atoms): 8 s on 16 vCPUs (AMD EPYC).", "r²SCAN+rVV10 relaxation of a slab in our DFT code, 5 runs (32 to 112 atoms): 172 to 2,229 s each on 16 vCPUs (Intel Xeon).", "r²SCAN+rVV10 single point of a slab in our DFT code, 2 runs (112 atoms): 217 to 263 s each on 60 vCPUs (Intel Xeon).", "r²SCAN+rVV10 single point of a slab in our DFT code, 3 runs (32 to 80 atoms): 56 to 492 s each on 16 vCPUs (Intel Xeon)."]}